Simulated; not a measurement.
{"formula": "V2Se9", "space_group": "C2/c", "property": "Bader charges", "method": {"name": "r²SCAN+rVV10, with Bader's analysis of the density", "program": "our DFT code", "known_error": "In our tests on over 100 crystals, our DFT code's and VASP's mean charges of an element differed by 0.01 e in the median, and by about 0.3 e at most, in perchlorates, where our DFT code's match a calculation with all the electrons."}, "notes": ["Sites are numbered by element in the order of the structure's list, and are given only where an element's atoms differ by 0.05 e or more.", "A Bader charge is not an oxidation state: in a salt it's usually smaller, and in an alloy it also counts how the atoms share the space.", "Our own script averages the atoms' charges, and gives any maximum of the density on a bond between two like atoms of a non-metal or metalloid to those atoms.", "The remaining notes are on the crystal's structure and ground state.", "Without a U, the gap in r²SCAN+rVV10 of a compound with moments on an open d shell can be several times too narrow.", "r²SCAN+rVV10 can choose the wrong magnetic order, or give one to a crystal that really has none."], "values": {"mean_charges_e": {"V": 1.36, "Se": -0.3}, "charges_of_unlike_sites_e": {"Se1": -0.34, "Se2": -0.19, "Se3": -0.35, "Se4": -0.32, "Se5": -0.33}, "mean_basin_volumes_Å3": {"V": 9.5, "Se": 27.8}}, "structure": {"cell": {"a": 10.705, "b": 12.461, "c": 8.146, "beta": 94.73}, "sites": [["V", "8f", 0.126, 0.2328, 0.4117], ["Se", "4e", 0, 0.0852, 0.25], ["Se", "8f", 0.0599, 0.1512, 0.9609], ["Se", "8f", 0.1011, 0.3109, 0.1093], ["Se", "8f", 0.1658, 0.341, 0.676], ["Se", "8f", 0.2396, 0.4139, 0.4441]], "relaxed_in": "r²SCAN+rVV10", "starting_structure": "a guess, made by putting other elements into another crystal's structure, and relaxing or resizing it with learned potentials"}, "ground_state": {"method": "r²SCAN+rVV10", "program": "our DFT code", "energy_above_hull_meV_per_atom": 0, "magnetic_order": "antiferromagnetic"}, "notes_on_the_results": {"notes": ["The remaining notes are on the crystal's structure and ground state.", "The crystal's relaxation began in space group P-1 with 22 atoms in the primitive cell, and ended within 0.03 Å of the higher symmetry of space group C2/c."]}, "run_times": {"this_property": ["Our DFT code, r²SCAN+rVV10 single point with Bader charges (44 atoms, 48 k-points, spin-polarised): 6.1 min on 16 vCPUs (AMD EPYC)."]}}